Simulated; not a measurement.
{"material": "I4/mmm Pt₂Si(112) on R3m BaTiO₃(11-20)", "family": "metals on semiconductors and insulators", "design": {"substrate": "BaTiO3 R3m", "film": "Pt2Si", "fit": 1}, "method": "One abrupt interface between two stoichiometric slabs in vacuum, at 0 K, with the film strained to the substrate. Indices are on the axes of each space group's standard setting. Each crystal was relaxed beforehand in r²SCAN+rVV10 in VASP. The learned potential PET-MAD ranked its faces and endings, and with D3 chose the arrangement, and but for magnetic metals and some other magnets set the film's thinning and inner displacements and each slab's far face, which DFT holds as they are. r²SCAN+rVV10 in our DFT code (PAW, 480 eV, dipole correction) relaxed up to 6 Å on each side of the interface, and the same atoms of each slab alone, for up to three pairs of endings. The values are those of the pair with the highest work of separation less the cost of its two cuts, which is the potential's less what the bare slabs gain in DFT. Band edges are those of the unstrained bulk crystals in HSE06, plus any spin–orbit shift from r²SCAN in VASP, lined up by the atoms' potentials in each slab's middle, and followed to the interface along any field there.", "check_against_measurements": {"summary": "The barriers were compared with published measurements on 249 pairs, whatever face was measured and with a pair's two barriers related by its measured gap, and were 0.45 eV off for electrons and 0.53 for holes (root mean square), with the largest misses on wide gaps. Their differences between two substrates under one metal beat predicting none, though for electrons only narrowly without the gaps of over 5 eV, but those between two metals on one substrate didn't: they were 0.44 eV off against 0.38, though 70% of those measured at 0.2 eV or more had the right sign. The works were compared with those of 62 pairs, mostly from liquid drops on ceramics or glass and then raised by 28% (the median by which the solid metals' calculated surface energies exceed their liquids' measured surface tensions), and were 0.76 J/m² too high on average, most of all on nitrides, SiC and diamond, and their differences were worse than predicting none (1.04 against 0.54 J/m²). The dipole is unchecked. Where two metals' barriers were calculated to differ by 0.65 eV or more, the measured difference was typically a third of that, so a ranking of metals is the calculation's, and may not hold in real contacts. The 25 electron barriers that were calculated at 0.6 eV or less, with 1.5 eV or more for holes, were 0.5 eV too low on average. About a fifth of the library was added after this comparison: most of its magnets, ordered alloys and semimetals, every crystal of over 24 atoms, and those with Pr, Nd or a noble gas. Eleven electron barriers with those metals, seven of them Cr's, were then 0.77 eV off, or 0.43 without Cr on BN, which was 2.2 eV too low. Three more were stopped unfinished.", "properties": {"electron barrier": {"bar": "missed, with an error in a change of substrate of 0.63 eV, against a bar of 0.40 and 1.31 for predicting no change", "least_change_taken_as_resolved": "0.65 eV"}, "hole barrier": {"bar": "missed, with an error in a change of substrate of 0.80 eV, against a bar of 0.40 and 1.71 for predicting no change", "least_change_taken_as_resolved": "0.8 eV"}}, "failed": {"a barrier's change between two metals on one substrate": "an error of 0.44 eV, against a bar of 0.40 and 0.38 for predicting no change", "work of separation": "an error in a change of 1.04 J/m², against a bar of 0.45 and 0.54 for predicting no change"}}, "known_limit": "Against measurements of liquid metals on crystals with a gap, this method's works of separation did worse than predicting no change. They are those of ideal, clean faces, and can be many times the measured ones, above all on diamond, SiC and nitrides.", "warnings": ["Nothing tests how far the two crystals would react in time, or whether this interface could be grown. Other faces, endings or oxygen contents can give very different values."], "caution": "Some of these results are doubtful; see the notes after them.", "substrate": {"formula": "BaTiO3", "space_group": "R3m", "lattice_lengths_A": [5.654, 5.654, 6.944], "face": "(11-20)", "cells_in_the_ending": 1, "outer_planes_before_relaxing": "O, BaTiO at 1.4 Å, O₂ at 2.8 Å (the cut goes through a plane of O₂, and leaves it partly filled, with O)", "on_the_relaxed_bare_face": "each element's outermost atom lies at a depth of 0.0 Å for O, 1.0 Å for Ba and 1.2 Å for Ti", "hse06_gap_eV": 3.67, "r2scan_rvv10_gap_without_spin_orbit_coupling_eV": 2.6, "spin_orbit_coupling_included": true, "bare_ionisation_energy_eV": 7.01, "bare_electron_affinity_eV": 3.35}, "film": {"formula": "Pt2Si", "space_group": "I4/mmm", "lattice_lengths_A": [3.938, 3.938, 5.954], "face": "(112)", "cells_in_the_ending": 1, "outer_planes_before_relaxing": "Pt₂Si, Pt₂Si at 2.0 Å", "on_the_relaxed_bare_face": "each element's outermost atom lies at a depth of 0.0 Å for Si and 0.1 Å for Pt", "note": "The lattice lengths are the unstrained crystal's, and the bare levels the strained film's.", "bare_work_function_eV": 5.34}, "fit": "1 cell of Pt₂Si(112) on 1 of BaTiO₃(11-20), with [11-1] along [1-10-1], in 22.7 Å² and 53 atoms; the film is strained by +1.7% and −1.8% in the plane and +0.3% along its normal", "values": {"electron_barrier_eV": 0.19, "hole_barrier_eV": 3.48, "work_of_separation_J_per_m2": 1.23, "shortest_distance_across_A": 1.71, "interface_dipole_eV": 1.8}, "standard_errors": {"electron_barrier_eV": 0.2, "hole_barrier_eV": 0.2, "interface_dipole_eV": 0.2}, "definitions": {"electron_barrier_eV": "The substrate's conduction edge less the Fermi level.", "hole_barrier_eV": "The Fermi level less the substrate's valence edge.", "work_of_separation_J_per_m2": "The energy to part the interface into two relaxed slabs, with the film still strained.", "shortest_distance_across_A": "The shortest distance between an atom of the substrate and one of the film.", "interface_dipole_eV": "How far joining raises the film's levels against the substrate's, from where a common vacuum level puts them.", "standard_errors": "Rough allowances for tied endings, a field in a slab, charge in r²SCAN's bands or a semimetal's gap on the k-mesh. They aren't statistical, and leave out the method's own error."}, "search": ["the learned potential PET-MAD, with D3's dispersion, relaxed 32 placings, and has a work of separation of 1.45 J/m² for this one", "BaTiO₃ ends, before relaxing and in one cell of its face, in O, BaTiO at 1.4 Å, O₂ at 2.8 Å (the cut goes through a plane of O₂, and leaves it partly filled, with O)", "Pt₂Si ends, before relaxing and in one cell of its face, in Pt₂Si, Pt₂Si at 2.0 Å"], "other_endings": [], "bonding": "shortest distance across 1.71 Å (Si–O, the film's atom first); contacts within 1.17 times their covalent radii and 0.7 Å of both atoms' shortest: Si–O 4.4 per nm² at 1.71 Å, Pt–Ba 8.8 per nm² at 3.30–3.89 Å", "structure": {"cell_A": [[4.002, 0.0, 0.0], [0.015, 5.664, 0.0], [0.0, 0.0, 44.8]], "symbols": "O Ba Ti O O O Ba Ti O O O Ba Ti O O O Ba Ti O O O Ba Ti O O O Ba Ti O O O Ba Ti O O Pt Pt Si Pt Pt Si Pt Pt Si Pt Pt Si Pt Pt Si Pt Pt Si", "substrate_atoms": 35, "positions_from_the_learned_potential_A": [[1.98, 4.23, 6.62], [4.0, 5.64, 7.65], [2.0, 3.03, 7.88], [3.96, 2.67, 7.8], [1.97, 4.16, 9.29], [1.96, 1.24, 9.14], [4.01, 2.82, 10.65], [2.06, 0.08, 10.6], [3.94, 5.61, 10.6], [1.96, 1.34, 12.02], [1.97, 4.17, 12.05], [4.01, 5.66, 13.45], [2.05, 2.89, 13.45], [3.94, 2.77, 13.45], [1.97, 4.17, 14.84], [1.96, 1.34, 14.88], [4.01, 2.83, 16.28], [2.04, 0.05, 16.28], [3.95, 5.6, 16.28], [1.96, 1.34, 17.67], [1.97, 4.17, 17.71], [4.01, 5.66, 19.1], [2.05, 2.89, 19.1], [3.94, 2.77, 19.1], [1.97, 4.18, 20.53], [1.97, 1.34, 20.61], [0.01, 2.78, 21.87], [2.06, 0.0, 21.94], [3.92, 5.58, 21.98], [1.93, 1.19, 23.5], [1.96, 4.1, 23.31], [3.99, 5.57, 25.09], [2.07, 2.82, 24.55], [3.91, 2.63, 24.68], [1.93, 3.96, 26.03], [1.95, 2.44, 38.07], [1.96, 5.35, 38.07], [3.95, 1.07, 38.18], [3.96, 5.31, 36.1], [3.95, 2.49, 36.1], [1.95, 3.9, 36.19], [1.93, 2.49, 34.11], [1.95, 5.31, 34.11], [3.93, 1.07, 34.12], [3.94, 5.32, 32.13], [3.94, 2.48, 32.1], [1.94, 3.9, 32.08], [1.93, 2.51, 30.08], [1.94, 5.34, 30.17], [3.93, 1.06, 30.06], [3.94, 5.04, 28.32], [3.93, 2.3, 28.07], [1.94, 3.78, 27.72]], "relaxed_positions_A": [[1.98, 4.23, 6.62], [4.0, 5.64, 7.65], [2.0, 3.03, 7.88], [3.96, 2.67, 7.8], [1.97, 4.16, 9.29], [1.96, 1.24, 9.14], [4.01, 2.82, 10.65], [2.06, 0.08, 10.6], [3.94, 5.61, 10.6], [1.96, 1.34, 12.02], [1.97, 4.17, 12.05], [4.01, 5.66, 13.45], [2.05, 2.89, 13.45], [3.94, 2.77, 13.45], [1.97, 4.17, 14.84], [1.96, 1.34, 14.88], [4.01, 2.83, 16.28], [2.04, 0.05, 16.28], [3.95, 5.6, 16.28], [1.96, 1.34, 17.67], [1.97, 4.17, 17.71], [4.01, 5.66, 19.1], [2.05, 2.89, 19.1], [3.94, 2.77, 19.1], [1.97, 4.19, 20.51], [1.96, 1.36, 20.6], [0.01, 2.78, 21.88], [2.06, 0.01, 21.93], [3.93, 5.59, 21.96], [1.92, 1.2, 23.49], [1.97, 4.11, 23.29], [3.98, 5.59, 25.08], [2.06, 2.85, 24.54], [3.92, 2.65, 24.66], [1.93, 4.01, 26.01], [1.95, 2.42, 38.1], [1.96, 5.33, 38.1], [3.94, 1.05, 38.21], [3.95, 5.29, 36.13], [3.94, 2.47, 36.12], [1.94, 3.88, 36.21], [1.93, 2.47, 34.14], [1.94, 5.29, 34.14], [3.92, 1.05, 34.15], [3.94, 5.3, 32.15], [3.93, 2.46, 32.12], [1.93, 3.87, 32.1], [1.93, 2.48, 30.09], [1.94, 5.31, 30.18], [3.92, 1.05, 30.11], [3.93, 5.03, 28.34], [3.93, 2.35, 28.12], [1.93, 3.8, 27.71]], "largest_force_eV_per_A": 0.024}, "notes_on_the_results": {"warnings": ["BaTiO₃'s bare levels, and so the dipole, are those of its partly filled plane, and may be far from a real surface's. So may the line-up, where the crystals hardly bond.", "The Fermi level has reached r²SCAN's own conduction band, whose carriers hold it back, so the barriers are less sure. The edges are read just behind the relaxed atoms."]}, "run_times": ["structure search with the learned potential PET-MAD and D3 (53 atoms): 120 s on 16 vCPUs (AMD EPYC).", "r²SCAN+rVV10 potentials and edges of a bulk crystal in our DFT code (5 atoms): 8 s on 16 vCPUs (Intel Xeon).", "HSE06 band edges of a bulk crystal in our DFT code (5 atoms): 6 s on 16 vCPUs (AMD EPYC).", "r²SCAN+rVV10 relaxation of a slab in our DFT code, 3 runs (18 to 53 atoms): 60 to 283 s each on 16 vCPUs (Intel Xeon).", "r²SCAN+rVV10 single point of a slab in our DFT code, 3 runs (18 to 53 atoms): 21 to 100 s each on 16 vCPUs (Intel Xeon)."]}